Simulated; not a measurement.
{"series": "Wet etching by HF with H₃PO₄, with 3 further water molecules: Si–NHSiH₃, with NH₂ or OH on the centre", "what_changes": "the number of OH groups on the centre", "about": "These values are gathered from the members' own records, and the series may have further members that aren't given here. A pair of members is compared in the methods that have both. The methods disagree on it if two put it in opposite orders, each by more than any stated margin, and it's otherwise too close to tell if one is within that margin. Signs are counted likewise. A percentage is null where the mean size is within the margin. Agreement between methods doesn't show that they're right.", "quantities": [{"quantity": "the free-energy barrier at 25 °C, in kJ/mol, as the largest rise from the separate reactants, their complex or an intermediate", "methods_and_checks": ["Each cluster is a free molecule, whose name gives the bond that breaks after a dash, or as atoms 1 and 2 of its SMILES, and one step's rate isn't a film's etch rate. The functionals' values are def2-TZVPD single points by PySCF 2.15.1, in SMD water unless another continuum is named, on B3LYP-D4's structures, which a learned potential proposed, and with B3LYP-D4's vibrations. Any CCSD(T) is Psi4 1.11's DLPNO, with MP2's correction to the basis limit and ωB97M-V's solvation. The separate reactants are the cluster alone, and the etchant with its waters, each at 1 mol/L but for water, which is pure. Every method's barrier is along the path whose top is the lowest found by ωB97M-V, though it may start from a minimum beside that path, and every method's highest free energy is on that same path, which needn't be the lowest by the other methods. These calculations missed their check against measurements. ωB97M-V's barriers are 13 kJ/mol (17%) off on average for molecules in water, and order 49 of 53 clearly different pairs rightly, but its differences are about as far off as the measured ones are large. Against films' etch rates it's 27 kJ/mol (30%) off for Si, Ge and their compounds, and 44 (54%) too low for metals' oxides. It orders only 24 of 35 clear pairs of films rightly, and wrongly makes nitride faster than silica in dilute HF, and Ge slower than Si in H₂O₂.", "The etchant's parts start together, and the cost of bringing them together from a dilute bath is left out."]}, {"quantity": "the path's highest free energy above the separate reactants at 25 °C, in kJ/mol", "methods_and_checks": ["Each cluster is a free molecule, whose name gives the bond that breaks after a dash, or as atoms 1 and 2 of its SMILES, and one step's rate isn't a film's etch rate. The functionals' values are def2-TZVPD single points by PySCF 2.15.1, in SMD water unless another continuum is named, on B3LYP-D4's structures, which a learned potential proposed, and with B3LYP-D4's vibrations. Any CCSD(T) is Psi4 1.11's DLPNO, with MP2's correction to the basis limit and ωB97M-V's solvation. The separate reactants are the cluster alone, and the etchant with its waters, each at 1 mol/L but for water, which is pure. Every method's barrier is along the path whose top is the lowest found by ωB97M-V, though it may start from a minimum beside that path, and every method's highest free energy is on that same path, which needn't be the lowest by the other methods. These calculations missed their check against measurements. ωB97M-V's barriers are 13 kJ/mol (17%) off on average for molecules in water, and order 49 of 53 clearly different pairs rightly, but its differences are about as far off as the measured ones are large. Against films' etch rates it's 27 kJ/mol (30%) off for Si, Ge and their compounds, and 44 (54%) too low for metals' oxides. It orders only 24 of 35 clear pairs of films rightly, and wrongly makes nitride faster than silica in dilute HF, and Ge slower than Si in H₂O₂.", "The etchant's parts start together, and the cost of bringing them together from a dilute bath is left out."], "members": [{"member": "Si(NH₂)₃–NHSiH₃", "ωB97M-V": 5.8, "PBE0-D3(BJ)": 3.6, "r²SCAN-D4": -1.4, "LC-ωPBE-D3(BJ)": 2.2, "ωB97M-V in C-PCM": 26.4}, {"member": "Si(NH₂)(OH)₂–NHSiH₃", "ωB97M-V": 10.8, "PBE0-D3(BJ)": 8.4, "r²SCAN-D4": 2.9, "LC-ωPBE-D3(BJ)": 7.5, "ωB97M-V in C-PCM": 18.3}, {"member": "Si(OH)₃–NHSiH₃", "ωB97M-V": 42.1, "PBE0-D3(BJ)": 43.1, "r²SCAN-D4": 34.6, "LC-ωPBE-D3(BJ)": 44.4, "ωB97M-V in C-PCM": 49.1}], "agreement": {"margin": 4.0, "all methods": {"on_each_member's_sign": {"agree": 1, "disagree": 0, "too_close_to_tell": 2}, "on_each_pair's_order": {"agree": 2, "disagree": 1}}, "PBE0-D3(BJ) against ωB97M-V": {"on_each_member's_sign": {"agree": 2, "disagree": 0, "too_close_to_tell": 1}, "on_each_pair's_order": {"agree": 3, "disagree": 0}, "mean_difference": -1.2, "mean_absolute_difference_as_percent_of_the_mean_size": 9.5, "mean_absolute_difference_in_changes_between_members_as_percent_of_their_mean_size": 9.4}, "r²SCAN-D4 against ωB97M-V": {"on_each_member's_sign": {"agree": 1, "disagree": 0, "too_close_to_tell": 2}, "on_each_pair's_order": {"agree": 3, "disagree": 0}, "mean_difference": -7.53, "mean_absolute_difference_as_percent_of_the_mean_size": 38.5, "mean_absolute_difference_in_changes_between_members_as_percent_of_their_mean_size": 1.9}, "LC-ωPBE-D3(BJ) against ωB97M-V": {"on_each_member's_sign": {"agree": 2, "disagree": 0, "too_close_to_tell": 1}, "on_each_pair's_order": {"agree": 3, "disagree": 0}, "mean_difference": -1.53, "mean_absolute_difference_as_percent_of_the_mean_size": 15.7, "mean_absolute_difference_in_changes_between_members_as_percent_of_their_mean_size": 16.3}, "ωB97M-V in C-PCM against ωB97M-V": {"on_each_member's_sign": {"agree": 3, "disagree": 0}, "on_each_pair's_order": {"agree": 2, "disagree": 1}, "mean_difference": 11.7, "mean_absolute_difference_as_percent_of_the_mean_size": 59.8, "mean_absolute_difference_in_changes_between_members_as_percent_of_their_mean_size": 37.5}}}]}